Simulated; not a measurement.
{"title": "Diffusion of Ni through CsCl-type RuSi, as an interstitial", "series": ["Guests in CsCl-type RuSi, between the sites", "Ni in silicides, between the sites"], "method": "Plane-wave PAW DFT in our DFT code, in a neutral periodic cell of the ideal crystal, of fixed size, at 0 K, with no zero-point energy or spin–orbit coupling. The learned potential PET-OMat-S 1.0 proposed starting structures, and gives none of the values. r²SCAN relaxed them with quicker settings: a 2×2×2 k-mesh, a smearing of 0.2 eV, coarser grids, larger cores for a host's late metals, and plane waves that fade out around 390 eV. r²SCAN's energies are single points at those structures, on a 6×6×6 mesh (interpolated from a coarser one) with that cutoff at 510 eV and a search for lower electronic and magnetic states, and are extrapolated from a smearing of 0.1 eV to none. PBEsol, RPBE and optB86b-vdW gave single points on the coarse mesh, with spin only where r²SCAN has moments and with those structures stretched to each one's own lattice, and take r²SCAN's correction for the mesh.", "search": "The potential found 11 forms and tried 73 paths between them. r²SCAN then made 14 relaxations, screened the saddles that could matter by single points, and made 4 climbing-image elastic bands, from bent starts. No saddle's vibrations were calculated. The search lets the guest push out a host atom that stays near, but adds no other defect to the ideal crystal. This is diffusion through the perfect lattice, while in a real film grain boundaries are often much faster.", "definitions": "The migration barrier is the highest saddle of the lowest path found on which the guest can travel without end, over the defect's lowest form. The highest saddle over the guest's own element is the solution energy plus the barrier. The guest comes from face-centred cubic Ni, whose atoms' moments, in μB, are 0.7 in r²SCAN, 0.6 in PBEsol, 0.7 in RPBE and 0.6 in optB86b-vdW. A relaxation volume is by how much the defect would swell a free crystal, and directions are on the conventional cell's three axes.", "known_errors": "Interstitials' barriers in compounds haven't been checked against measurements. In tests, a final mesh 1.6 times as dense moved 9 barriers by 0.01 eV on average (0.4% of their size, and 0.03 eV at most), and 21 vacancies' formation energies by 0.03 eV on average (1.4% of their size, and 0.13 eV at most). Cells of twice the size moved 14 barriers by 0.09 eV on average (3.0% of their size, and 0.39 eV at most), and 12 vacancies' formation energies by 0.07 eV on average (2.3% of their size, and 0.29 eV at most). VASP in our DFT code's place moved 7 barriers by 0.01 eV on average (0.3% of their size, and 0.02 eV at most), and 4 vacancies' formation energies by 0.01 eV on average (0.3% of their size, and 0.02 eV at most). The search can miss a lower path or form. Of 53 routes that a test searched again, twice as hard and with other potentials, 4 ended with a saddle or a resting form over 0.1 eV lower, and 2 with one that much higher, by up to 23% of the barrier. ", "host": {"name": "CsCl-type RuSi", "structure": "CsCl type", "space_group": "Pm-3m (221)", "r²SCAN lattice constants, Å": [2.914, 2.914, 2.914], "r²SCAN bulk modulus, GPa": 279, "supercell": "108 sites, at least 12.36 Å from their images", "formation energy, eV per atom": {"r²SCAN": -0.65, "PBEsol": -0.71, "RPBE": -0.6, "optB86b-vdW": -0.59}, "r²SCAN mean Bader charges, e": {"Ru": -0.78, "Si": 0.78}, "r²SCAN chemical potentials, in eV from the pure elements'": {"Si-rich": {"Ru": -1.3, "Si": 0.0}}}, "values": {"migration barrier, eV": {"r²SCAN": 0.35, "PBEsol": 0.37, "RPBE": 0.34, "optB86b-vdW": 0.39}, "solution energy, eV": {"r²SCAN": 5.71, "PBEsol": 5.57, "RPBE": 5.26, "optB86b-vdW": 5.23}, "highest saddle over the guest's own element, eV": {"r²SCAN": 6.06, "PBEsol": 5.94, "RPBE": 5.6, "optB86b-vdW": 5.62}, "directions": "That barrier is for travel in all three dimensions.", "agreement": "r²SCAN, PBEsol, RPBE and optB86b-vdW put the migration barrier from 0.34 to 0.39 eV, a spread of 14% of r²SCAN's value."}, "rates": {"about": "Each is log₁₀ of a rate in s⁻¹, as ν exp(−E/kT) with that functional's energy. ν is 5.8 THz, the frequency in a sine-shaped well of the limiting hop's r²SCAN height, length and mass. That leaves out the entropy and the number of equivalent hops, which can add two or more decades, and an error of 0.1 eV is 0.75 decades at 400 °C.", "one interstitial's passages over the highest saddle": {"100 °C": {"r²SCAN": 8.0, "PBEsol": 7.7, "RPBE": 8.1, "optB86b-vdW": 7.5}, "400 °C": {"r²SCAN": 10.1, "PBEsol": 10.0, "RPBE": 10.2, "optB86b-vdW": 9.9}, "800 °C": {"r²SCAN": 11.1, "PBEsol": 11.0, "RPBE": 11.1, "optB86b-vdW": 10.9}}}, "the lowest form, in r²SCAN": {"form": "The guest lies off the sites, 1.53 Å from the nearest.", "guest's nearest atoms' distances, Å": {"Si": [2.02, 2.03], "Ru": [2.11, 2.33, 2.33, 2.56]}, "guest's Bader charge, e": -1.01, "guest's Bader volume, Å³": 11.5, "guest's moment, μB": 0.0, "relaxation volume, Å³": 20.5, "atoms around the guest (x y z from it, Å)": "Si 0.44 -0.44 -1.93; Si 0.44 -0.44 1.93; Ru -1.49 1.50 0.00; Ru -1.24 -1.97 0.00; Ru 1.97 1.24 0.00; Ru 1.81 -1.81 0.00; Si -2.58 -0.32 -1.40; Si -2.59 -0.32 1.40; Si 0.32 2.59 -1.40; Si 0.32 2.59 1.40; Ru -1.14 1.14 -2.90; Ru -1.14 1.14 2.90"}, "the highest saddle, in r²SCAN": {"on a hop in which": "the guest moves 0.87 Å", "guest's nearest atoms' distances, Å": {"Si": [1.98, 2.17, 2.45], "Ru": [2.19, 2.19]}, "guest's Bader charge, e": -0.88, "guest's Bader volume, Å³": 11.2, "guest's moment, μB": 0.0, "relaxation volume, Å³": 20.3, "atoms around the guest (x y z from it, Å)": "Si -1.62 -1.15 0.00; Si 2.08 -0.64 0.00; Ru 0.57 1.06 -1.84; Ru 0.57 1.05 1.84; Si -0.90 2.28 0.00; Ru 0.43 -2.07 -1.51; Ru 0.43 -2.07 1.51; Ru -2.38 0.80 -1.48; Ru -2.38 0.80 1.48; Si 1.88 2.26 0.00; Si -0.95 -0.59 -2.99; Si -0.95 -0.59 3.00"}, "path": {"about": "Energies here are r²SCAN's with the quicker settings, over form A, which is the lowest with the final ones. These hops can be repeated without end, and each round advances the guest by 1.68 Å along [1 1 1] on average.", "forms": {"A": {"energy, eV": 0.0, "form": "The guest lies off the sites, 1.53 Å from the nearest."}, "B": {"energy, eV": 0.31, "form": "The guest lies off the sites, 0.99 Å from the nearest. Empty or shared site: Si (1.0 Å from the guest). An atom of Si lies off the sites, 1.99 Å from the guest."}}, "hops": [{"from": "A", "to": "B", "in which": "the guest moves 0.87 Å", "top, eV": 0.28}, {"from": "B", "to": "A", "in which": "the guest moves 0.87 Å", "top, eV": 0.28}]}, "run_times": ["r²SCAN relaxation of the perfect supercell, in our DFT code (108 atoms): 90 s on 16 vCPUs (Intel Xeon).", "r²SCAN single points at the full cutoff, on the fine mesh with a search for lower electronic states, and on the coarse mesh, in our DFT code, 5 runs (108 to 109 atoms): 47 to 66 s each on one H100.", "single points in PBEsol, RPBE, optB86b-vdW, in our DFT code, 2 runs (108 to 109 atoms): 10 to 28 s each on one H100.", "relaxations of a reference crystal or molecule in each functional, in our DFT code, 8 runs (1 to 8 atoms): 6 to 19 s each on 8 vCPUs (AMD EPYC).", "a search for forms and paths with the learned potential PET-OMat-S 1.0, which only proposes structures (109 atoms): 1,551 s on 8 vCPUs (AMD EPYC).", "a stretch of the search for the lowest path, which is many r²SCAN relaxations and elastic bands, in our DFT code (109 atoms): 97 s on one H100."]}